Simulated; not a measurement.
{"series": "The size of Ir on a site of Al in crystals with a gap, at the charge 0", "what_changes": "the host", "about": "These values are gathered from the members' own records, and the series may have further members that aren't given here. A pair of members is compared in the methods that have both. The methods disagree on it if two put it in opposite orders, each by more than any stated margin, and it's otherwise too close to tell if one is within that margin. Signs are counted likewise. A percentage is null where the mean size is within the margin. Agreement between methods doesn't show that they're right.", "quantities": [{"quantity": "the relaxation volume, in Å³", "methods_and_checks": ["Plane-wave PAW DFT, from supercells' stresses, with each method on its own lattice. Against measurements, and as a share of their mean size, HSE06 missed the volumes of 12 dopants in Si, Ge, GaAs and diamond by 20% on average, the pressure shifts of 16 levels in Si, Ge, GaAs and InP by 19%, and the traceless dipoles of 6 defects in Si and diamond by 26%, with every clear sign right. Most of those levels' shifts are largely the band's own. No other host was checked, and so no oxide or nitride."], "members": [{"member": "wurtzite AlN", "HSE06": 5.3, "DD-r²SCAN": 5.5, "r²SCAN": 5.7}, {"member": "α-Al2O3", "HSE06": 6.7, "DD-r²SCAN": 6.8, "r²SCAN": 7.0}], "agreement": {"margin": 0.7, "all methods": {"on_each_member's_sign": {"agree": 2, "disagree": 0}, "on_each_pair's_order": {"agree": 1, "disagree": 0}}, "DD-r²SCAN against HSE06": {"on_each_member's_sign": {"agree": 2, "disagree": 0}, "on_each_pair's_order": {"agree": 1, "disagree": 0}, "mean_difference": 0.15, "mean_absolute_difference_as_percent_of_the_mean_size": 2.5, "mean_absolute_difference_in_changes_between_members_as_percent_of_their_mean_size": 7.1}, "r²SCAN against HSE06": {"on_each_member's_sign": {"agree": 2, "disagree": 0}, "on_each_pair's_order": {"agree": 1, "disagree": 0}, "mean_difference": 0.35, "mean_absolute_difference_as_percent_of_the_mean_size": 5.8, "mean_absolute_difference_in_changes_between_members_as_percent_of_their_mean_size": 7.1}}}]}